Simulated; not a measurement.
{"material": "I4/mmm TiGa₃(112) on Fd-3m Gd₂Ti₂O₇(100)", "family": "metals on semiconductors and insulators", "design": {"substrate": "Gd2Ti2O7", "film": "TiGa3", "fit": 1}, "method": "One abrupt interface between two stoichiometric slabs in vacuum, at 0 K, with the film strained to the substrate. Indices are on the axes of each space group's standard setting. Each crystal was relaxed beforehand in r²SCAN+rVV10 in VASP. The learned potential PET-MAD ranked its faces and endings, and with D3 chose the arrangement, and but for magnetic metals and some other magnets set the film's thinning and inner displacements and each slab's far face, which DFT holds as they are. r²SCAN+rVV10 in our DFT code (PAW, 480 eV, dipole correction) relaxed up to 6 Å on each side of the interface, and the same atoms of each slab alone, for up to three pairs of endings. The values are those of the pair with the highest work of separation less the cost of its two cuts, which is the potential's less what the bare slabs gain in DFT. Band edges are those of the unstrained bulk crystals in HSE06, plus any spin–orbit shift from r²SCAN in VASP, lined up by the atoms' potentials in each slab's middle, and followed to the interface along any field there.", "check_against_measurements": {"summary": "The barriers were compared with published measurements on 249 pairs, whatever face was measured and with a pair's two barriers related by its measured gap, and were 0.45 eV off for electrons and 0.53 for holes (root mean square), with the largest misses on wide gaps. Their differences between two substrates under one metal beat predicting none, though for electrons only narrowly without the gaps of over 5 eV, but those between two metals on one substrate didn't: they were 0.44 eV off against 0.38, though 70% of those measured at 0.2 eV or more had the right sign. The works were compared with those of 62 pairs, mostly from liquid drops on ceramics or glass and then raised by 28% (the median by which the solid metals' calculated surface energies exceed their liquids' measured surface tensions), and were 0.76 J/m² too high on average, most of all on nitrides, SiC and diamond, and their differences were worse than predicting none (1.04 against 0.54 J/m²). The dipole is unchecked. Where two metals' barriers were calculated to differ by 0.65 eV or more, the measured difference was typically a third of that, so a ranking of metals is the calculation's, and may not hold in real contacts. The 25 electron barriers that were calculated at 0.6 eV or less, with 1.5 eV or more for holes, were 0.5 eV too low on average. About a fifth of the library was added after this comparison: most of its magnets, ordered alloys and semimetals, every crystal of over 24 atoms, and those with Pr, Nd or a noble gas. Eleven electron barriers with those metals, seven of them Cr's, were then 0.77 eV off, or 0.43 without Cr on BN, which was 2.2 eV too low. Three more were stopped unfinished.", "properties": {"electron barrier": {"bar": "missed, with an error in a change of substrate of 0.63 eV, against a bar of 0.40 and 1.31 for predicting no change", "least_change_taken_as_resolved": "0.65 eV"}, "hole barrier": {"bar": "missed, with an error in a change of substrate of 0.80 eV, against a bar of 0.40 and 1.71 for predicting no change", "least_change_taken_as_resolved": "0.8 eV"}}, "failed": {"a barrier's change between two metals on one substrate": "an error of 0.44 eV, against a bar of 0.40 and 0.38 for predicting no change", "work of separation": "an error in a change of 1.04 J/m², against a bar of 0.45 and 0.54 for predicting no change"}}, "known_limit": "Against measurements of liquid metals on crystals with a gap, this method's works of separation did worse than predicting no change. They are those of ideal, clean faces, and can be many times the measured ones, above all on diamond, SiC and nitrides. Where our DFT code holds a lanthanide's 4f shell in the core, it uses pslibrary's PAW files with an added f projector. That projector was set by agreement with VASP, so a repeat in VASP isn't wholly independent.", "warnings": ["The 4f electrons of Gd are held in the core, as for a trivalent atom, by pslibrary's PAW files with an added f projector that was set by agreement with VASP.", "Nothing tests how far the two crystals would react in time, or whether this interface could be grown. Other faces, endings or oxygen contents can give very different values."], "caution": "Some of these results are doubtful; see the notes after them.", "substrate": {"formula": "Gd2Ti2O7", "space_group": "Fd-3m", "lattice_lengths_A": [10.132, 10.132, 10.132], "face": "(100)", "cells_in_the_ending": 1, "outer_planes_before_relaxing": "O, GdTi at 1.3 Å, O at 2.1 Å, O₄ at 2.5 Å (the cut goes through a plane of O₅, and leaves it partly filled, with O)", "on_the_relaxed_bare_face": "each element's outermost atom lies at a depth of 0.0 Å for O, 1.2 Å for Gd and 1.3 Å for Ti", "hse06_gap_eV": 4.49, "r2scan_rvv10_gap_without_spin_orbit_coupling_eV": 3.29, "spin_orbit_coupling_included": true, "bare_ionisation_energy_eV": 7.1, "bare_electron_affinity_eV": 2.61}, "film": {"formula": "TiGa3", "space_group": "I4/mmm", "lattice_lengths_A": [3.751, 3.751, 8.709], "face": "(112)", "cells_in_the_ending": 1, "outer_planes_before_relaxing": "TiGa₃, TiGa₃ at 2.3 Å", "on_the_relaxed_bare_face": "each element's outermost atom lies at a depth of 0.0 Å for Ga and 0.5 Å for Ti", "note": "The lattice lengths are the unstrained crystal's, and the bare levels the strained film's.", "bare_work_function_eV": 4.27}, "fit": "2 cells of TiGa₃(112) on 1 of Gd₂Ti₂O₇(100), with [1-31] along [011], in 51.3 Å² and 136 atoms; the film is strained by −0.6% and −4.5% in the plane and +1.2% along its normal", "values": {"electron_barrier_eV": 1.39, "hole_barrier_eV": 3.1, "work_of_separation_J_per_m2": 1.12, "shortest_distance_across_A": 1.84, "interface_dipole_eV": 0.27}, "standard_errors": {}, "definitions": {"electron_barrier_eV": "The substrate's conduction edge less the Fermi level.", "hole_barrier_eV": "The Fermi level less the substrate's valence edge.", "work_of_separation_J_per_m2": "The energy to part the interface into two relaxed slabs, with the film still strained.", "shortest_distance_across_A": "The shortest distance between an atom of the substrate and one of the film.", "interface_dipole_eV": "How far joining raises the film's levels against the substrate's, from where a common vacuum level puts them."}, "search": ["the learned potential PET-MAD, with D3's dispersion, relaxed 48 placings of 2 pairs of endings, and has a work of separation of 1.22 J/m² for this one", "Gd₂Ti₂O₇ ends, before relaxing and in one cell of its face, in O, GdTi at 1.3 Å, O at 2.1 Å, O₄ at 2.5 Å (the cut goes through a plane of O₅, and leaves it partly filled, with O)", "TiGa₃ ends, before relaxing and in one cell of its face, in TiGa₃, TiGa₃ at 2.3 Å", "the potential has no spin, and was given Y in place of Gd"], "other_endings": ["in the same DFT with Gd₂Ti₂O₇ ending in O₂, GdTi at 1.3 Å, O at 2.1 Å, O₃ at 2.5 Å (the cut goes through a plane of O₅, and leaves it partly filled, with O₂), which ranks 0.11 J/m² behind: electron barrier 0.41 eV, hole barrier 4.08 eV, dipole −0.56 eV and work of separation 1.16 J/m², with a bare ionisation energy of 8.91 eV for Gd₂Ti₂O₇ and Ti–O nearest across (its joined cell's furthest atom, of O, moved 0.79 Å; less sure, for charge in r²SCAN's own bands)"], "bonding": "shortest distance across 1.84 Å (Ti–O, the film's atom first); contacts within 1.17 times their covalent radii and 0.7 Å of both atoms' shortest: Ti–O 1.9 per nm² at 1.84 Å, Ga–Gd 1.9 per nm² at 3.13 Å, Ga–Ti 3.9 per nm² at 3.19–3.24 Å", "structure": {"cell_A": [[7.165, 0.0, 0.0], [0.0, 7.165, 0.0], [0.0, 0.0, 50.4]], "symbols": "O Gd Ti O O O O O O Gd Gd Ti Ti O O O O O O O Gd Gd Ti Ti O O O O O O O Gd Gd Ti Ti O O O O O O O Gd Gd Ti Ti O O O O O O O Gd Gd Ti Ti O O O O O O O Gd Gd Ti Ti O O O O O O O Gd Gd Ti Ti O O O O O O Gd Ti O Ti Ga Ga Ga Ti Ga Ga Ga Ti Ga Ga Ga Ti Ga Ga Ga Ti Ga Ga Ga Ti Ga Ga Ga Ti Ga Ga Ga Ti Ga Ga Ga Ti Ga Ga Ga Ti Ga Ga Ga Ti Ga Ga Ga Ti Ga Ga Ga", "substrate_atoms": 88, "positions_from_the_learned_potential_A": [[5.51, 2.29, 7.5], [5.75, 0.44, 8.75], [5.38, 3.55, 8.75], [3.74, 4.0, 9.35], [3.88, 0.13, 9.65], [6.36, 5.14, 9.23], [1.28, 2.47, 9.78], [5.6, 2.27, 10.03], [0.01, 0.13, 10.38], [3.26, 2.05, 10.62], [3.55, 5.62, 11.01], [7.05, 5.51, 11.01], [0.16, 1.99, 11.06], [0.0, 3.74, 11.91], [3.57, 3.66, 12.17], [1.52, 5.79, 11.98], [5.84, 1.51, 12.39], [1.57, 1.57, 12.24], [5.59, 5.75, 12.04], [3.57, 7.15, 12.79], [1.84, 3.6, 13.5], [5.36, 3.55, 13.44], [5.39, 0.12, 13.48], [1.83, 0.04, 13.5], [0.0, 0.0, 14.27], [-0.0, 3.58, 14.73], [2.12, 1.46, 14.73], [5.04, 5.7, 14.73], [2.12, 5.7, 14.73], [5.04, 1.46, 14.73], [3.58, 3.58, 15.2], [-0.0, 5.37, 16.0], [-0.0, 1.79, 16.0], [3.58, 1.79, 16.0], [3.58, 5.37, 16.0], [3.58, -0.0, 16.8], [0.0, 0.0, 17.27], [5.04, 2.12, 17.27], [2.12, 5.04, 17.27], [5.04, 5.04, 17.27], [2.12, 2.12, 17.27], [-0.0, 3.58, 17.73], [5.37, -0.0, 18.53], [1.79, -0.0, 18.53], [1.79, 3.58, 18.53], [5.37, 3.58, 18.53], [3.58, 3.58, 19.33], [3.58, -0.0, 19.8], [5.7, 5.04, 19.8], [1.46, 2.12, 19.8], [5.7, 2.12, 19.8], [1.46, 5.04, 19.8], [0.0, 0.0, 20.27], [3.58, 1.79, 21.07], [3.58, 5.37, 21.07], [-0.0, 5.37, 21.07], [-0.0, 1.79, 21.07], [-0.0, 3.58, 21.87], [3.58, 3.58, 22.33], [1.46, 5.7, 22.33], [5.7, 1.46, 22.33], [1.46, 1.46, 22.33], [5.7, 5.7, 22.33], [3.58, 7.16, 22.8], [1.78, 3.65, 23.6], [5.41, 3.59, 23.56], [5.4, 7.14, 23.53], [1.8, 7.04, 23.59], [7.15, 0.0, 24.32], [7.16, 3.58, 24.86], [2.02, 1.49, 24.94], [5.13, 5.65, 24.81], [2.15, 5.69, 24.79], [5.11, 1.47, 25.02], [3.59, 3.53, 25.21], [6.99, 5.29, 26.29], [7.14, 1.62, 25.97], [3.47, 1.74, 25.97], [3.81, 5.26, 26.11], [3.61, 7.15, 26.69], [0.36, 0.01, 27.34], [2.19, 4.96, 27.3], [5.05, 4.86, 27.28], [2.69, 2.16, 27.7], [0.14, 3.24, 27.62], [2.19, 7.01, 28.34], [1.67, 3.59, 28.37], [1.2, 5.17, 29.57], [2.32, 1.72, 42.56], [0.33, 3.31, 42.9], [6.77, 0.74, 42.73], [1.34, 6.17, 42.74], [1.44, 4.43, 40.49], [3.31, 2.71, 40.4], [2.37, 7.14, 40.44], [0.57, 1.77, 40.43], [0.64, 0.05, 38.14], [6.01, 1.84, 38.14], [1.54, 2.73, 38.14], [3.32, 0.94, 38.14], [7.0, 2.81, 35.87], [1.63, 1.03, 35.9], [4.3, 1.92, 35.88], [2.52, 3.73, 35.83], [2.59, 1.99, 33.62], [0.76, 3.73, 33.52], [7.07, 1.14, 33.64], [1.7, 6.47, 33.62], [5.29, 1.19, 31.45], [3.55, 2.99, 30.82], [2.76, 0.44, 31.38], [0.89, 2.2, 31.06], [5.9, 5.3, 42.56], [3.91, 6.9, 42.9], [3.19, 4.33, 42.73], [4.92, 2.58, 42.74], [5.03, 0.85, 40.49], [6.89, 6.29, 40.4], [5.95, 3.55, 40.44], [4.15, 5.36, 40.43], [4.22, 3.63, 38.14], [2.43, 5.42, 38.14], [5.12, 6.31, 38.14], [6.91, 4.53, 38.14], [3.4, 6.39, 35.89], [5.21, 4.61, 35.81], [0.71, 5.49, 35.85], [6.09, 0.12, 35.85], [6.22, 5.61, 33.45], [4.33, 0.13, 33.61], [3.49, 4.65, 33.49], [5.24, 2.87, 33.62], [1.72, 4.77, 31.23], [0.22, 6.91, 31.35], [6.08, 3.76, 31.34], [4.44, 5.71, 31.18]], "relaxed_positions_A": [[5.51, 2.29, 7.5], [5.75, 0.44, 8.75], [5.38, 3.55, 8.75], [3.74, 4.0, 9.35], [3.88, 0.13, 9.65], [6.36, 5.14, 9.23], [1.28, 2.47, 9.78], [5.6, 2.27, 10.03], [0.01, 0.13, 10.38], [3.26, 2.05, 10.62], [3.55, 5.62, 11.01], [7.05, 5.51, 11.01], [0.16, 1.99, 11.06], [0.0, 3.74, 11.91], [3.57, 3.66, 12.17], [1.52, 5.79, 11.98], [5.84, 1.51, 12.39], [1.57, 1.57, 12.24], [5.59, 5.75, 12.04], [3.57, 7.15, 12.79], [1.84, 3.6, 13.5], [5.36, 3.55, 13.44], [5.39, 0.12, 13.48], [1.83, 0.04, 13.5], [0.0, 0.0, 14.27], [0.0, 3.58, 14.73], [2.12, 1.46, 14.73], [5.04, 5.7, 14.73], [2.12, 5.7, 14.73], [5.04, 1.46, 14.73], [3.58, 3.58, 15.2], [0.0, 5.37, 16.0], [0.0, 1.79, 16.0], [3.58, 1.79, 16.0], [3.58, 5.37, 16.0], [3.58, 0.0, 16.8], [0.0, 0.0, 17.27], [5.04, 2.12, 17.27], [2.12, 5.04, 17.27], [5.04, 5.04, 17.27], [2.12, 2.12, 17.27], [0.0, 3.58, 17.73], [5.37, 0.0, 18.53], [1.79, 0.0, 18.53], [1.79, 3.58, 18.53], [5.37, 3.58, 18.53], [3.58, 3.58, 19.33], [3.58, 0.0, 19.8], [5.7, 5.04, 19.8], [1.46, 2.12, 19.8], [5.7, 2.12, 19.8], [1.46, 5.04, 19.8], [0.0, 0.0, 20.27], [3.58, 1.79, 21.07], [3.58, 5.37, 21.07], [0.0, 5.37, 21.07], [0.0, 1.79, 21.07], [0.0, 3.58, 21.87], [3.58, 3.58, 22.33], [1.46, 5.7, 22.33], [5.7, 1.46, 22.33], [1.46, 1.46, 22.33], [5.7, 5.7, 22.33], [3.58, 7.16, 22.8], [1.77, 3.66, 23.62], [5.4, 3.59, 23.6], [5.4, 7.14, 23.56], [1.79, 7.05, 23.6], [7.14, 0.0, 24.32], [7.17, 3.59, 24.92], [2.02, 1.48, 24.94], [5.11, 5.66, 24.84], [2.16, 5.71, 24.79], [5.09, 1.47, 25.01], [3.57, 3.52, 25.23], [6.95, 5.28, 26.39], [7.14, 1.63, 26.04], [3.45, 1.74, 26.0], [3.76, 5.27, 26.13], [3.61, 7.16, 26.71], [0.34, 0.01, 27.44], [2.15, 4.96, 27.3], [4.97, 4.85, 27.32], [2.61, 2.15, 27.69], [0.09, 3.28, 27.71], [2.21, 7.0, 28.43], [1.64, 3.61, 28.44], [1.29, 5.15, 29.62], [2.36, 1.73, 42.64], [0.37, 3.32, 42.99], [6.81, 0.75, 42.82], [1.38, 6.17, 42.83], [1.48, 4.44, 40.58], [3.35, 2.72, 40.48], [2.41, 7.14, 40.52], [0.61, 1.78, 40.52], [0.68, 0.06, 38.23], [6.05, 1.85, 38.23], [1.58, 2.74, 38.23], [3.36, 0.95, 38.23], [7.04, 2.82, 35.96], [1.66, 1.03, 35.94], [4.34, 1.91, 35.97], [2.55, 3.73, 35.92], [2.64, 2.01, 33.64], [0.8, 3.74, 33.64], [7.12, 1.12, 33.65], [1.73, 6.47, 33.69], [5.31, 1.17, 31.53], [3.52, 2.93, 30.93], [2.77, 0.38, 31.46], [0.87, 2.16, 31.22], [5.94, 5.31, 42.64], [3.95, 6.9, 42.99], [3.23, 4.33, 42.82], [4.96, 2.59, 42.83], [5.07, 0.86, 40.58], [6.93, 6.3, 40.48], [5.99, 3.56, 40.52], [4.19, 5.36, 40.52], [4.26, 3.64, 38.23], [2.47, 5.43, 38.23], [5.16, 6.32, 38.23], [6.95, 4.54, 38.23], [3.44, 6.39, 35.98], [5.25, 4.61, 35.91], [0.76, 5.5, 35.94], [6.13, 0.13, 35.94], [6.24, 5.59, 33.49], [4.37, 0.13, 33.71], [3.52, 4.64, 33.59], [5.27, 2.84, 33.73], [1.74, 4.73, 31.35], [0.18, 6.84, 31.29], [6.09, 3.72, 31.46], [4.46, 5.69, 31.33]], "largest_force_eV_per_A": 0.025}, "notes_on_the_results": {"warnings": ["Gd₂Ti₂O₇'s bare levels, and so the dipole, are those of its partly filled plane, and may be far from a real surface's. So may the line-up, where the crystals hardly bond."]}, "run_times": ["structure search with the learned potential PET-MAD and D3 (136 atoms): 464 s on 16 vCPUs (AMD EPYC).", "r²SCAN+rVV10 potentials and edges of a bulk crystal in our DFT code (22 atoms): 9 s on 16 vCPUs (AMD EPYC).", "HSE06 band edges of a bulk crystal in our DFT code (22 atoms): 91 s on 60 vCPUs (AMD EPYC).", "r²SCAN+rVV10 relaxation of a slab in our DFT code, 5 runs (88 to 136 atoms): 161 to 4,011 s each on 16 vCPUs (AMD EPYC, Intel Xeon).", "r²SCAN+rVV10 single point of a slab in our DFT code, 2 runs (136 atoms): 1,107 to 3,250 s each on 60 vCPUs (AMD EPYC, Intel Xeon).", "r²SCAN+rVV10 single point of a slab in our DFT code, 2 runs (88 atoms): 648 to 883 s each on 16 vCPUs (AMD EPYC, Intel Xeon).", "r²SCAN+rVV10 relaxation of a slab in our DFT code (48 atoms): 49 s on 16 vCPUs (Intel Xeon).", "r²SCAN+rVV10 single point of a slab in our DFT code (48 atoms): 97 s on 16 vCPUs (Intel Xeon)."]}